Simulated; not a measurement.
{"series": "Selective deposition: Ti(NMe₂)₄ [tetrakis(dimethylamido)titanium] on a layer of aniline on each surface", "what_changes": "the surface", "about": "These values are gathered from the members' own records, and the series may have further members that aren't given here. A pair of members is compared in the methods that have both. The methods disagree on it if two put it in opposite orders, each by more than any stated margin, and it's otherwise too close to tell if one is within that margin. Signs are counted likewise. A percentage is null where the mean size is within the margin. Agreement between methods doesn't show that they're right.", "quantities": [{"quantity": "the whole precursor's adsorption energy on the full layer, in eV", "methods_and_checks": ["Plane-wave PAW DFT on slabs in the DFT code. Learned potentials proposed the structures, r²SCAN+rVV10 converged them, and any other method is a single point on those. Energies have no zero-point terms. Each member has the fastest of its searched reactions, by transition-state theory at 250 °C and 10 Pa, so the sort can change along the series. A product can fall back until its by-product leaves, or until a further step uses it up, which is assumed to take a second. An H atom that splits off an arriving molecule on a metal is assumed not to return. The layer is one packing in a small periodic cell, on an ideal slab, and a missing molecule repeats in every cell. A real layer has a range of gaps, and boundaries and dirt, and can spread aside to make room. A co-reactant can also change it, as by hydrolysing a silane's remaining ligands. So these numbers don't say whether a real film grows. No barrier in a layer has been checked against a measurement. Forty cases on layers were searched again, from another seed and with twice the effort. In r²SCAN+rVV10, 76 bound states moved by 0.06 eV on average (5% of the binding), and three were lower by 0.2 to 0.9 eV. 126 reactions' tops moved by 0.15 eV (13% of their mean distance from the gas's level): 12 were lower by 0.2 to 1.3 eV, and 14 higher by 0.2 to 1.0. So the fastest rate at 250 °C moved over a hundredfold on 17 of 75 faces. Both searches share their potentials and their rules for sites, and can miss the same path. These are calculated steps on ideal slabs, and no forecast of whether or where a film grows, even where the methods agree. A rule that we built on such steps called 22 of 50 published cases of selective deposition rightly (44%), where always saying “no selectivity” gets 25."], "members": [{"member": "amorphous TiO₂ with 4.1 OH per nm²", "note": "It binds more strongly beyond a barrier to its entry.", "r²SCAN+rVV10": -1.13, "rev-vdW-DF2": -1.03, "optB88-vdW": -1.54, "HSE06-D3(BJ)": -1.31}, {"member": "bare Ru(0001)", "r²SCAN+rVV10": -0.98, "rev-vdW-DF2": -0.81, "optB88-vdW": -1.1}], "agreement": {"margin": 0.1, "all methods": {"on_each_member's_sign": {"agree": 2, "disagree": 0}, "on_each_pair's_order": {"agree": 1, "disagree": 0}}, "rev-vdW-DF2 against r²SCAN+rVV10": {"on_each_member's_sign": {"agree": 2, "disagree": 0}, "on_each_pair's_order": {"agree": 1, "disagree": 0}, "mean_difference": 0.135, "mean_absolute_difference_as_percent_of_the_mean_size": 12.8, "mean_absolute_difference_in_changes_between_members_as_percent_of_their_mean_size": 46.7}, "optB88-vdW against r²SCAN+rVV10": {"on_each_member's_sign": {"agree": 2, "disagree": 0}, "on_each_pair's_order": {"agree": 1, "disagree": 0}, "mean_difference": -0.265, "mean_absolute_difference_as_percent_of_the_mean_size": 25.1, "mean_absolute_difference_in_changes_between_members_as_percent_of_their_mean_size": 193.3}}}, {"quantity": "the energy of the fastest reaction's top on the full layer, from the reactants, in eV", "methods_and_checks": ["Plane-wave PAW DFT on slabs in the DFT code. Learned potentials proposed the structures, r²SCAN+rVV10 converged them, and any other method is a single point on those. Energies have no zero-point terms. Each member has the fastest of its searched reactions, by transition-state theory at 250 °C and 10 Pa, so the sort can change along the series. A product can fall back until its by-product leaves, or until a further step uses it up, which is assumed to take a second. An H atom that splits off an arriving molecule on a metal is assumed not to return. The layer is one packing in a small periodic cell, on an ideal slab, and a missing molecule repeats in every cell. A real layer has a range of gaps, and boundaries and dirt, and can spread aside to make room. A co-reactant can also change it, as by hydrolysing a silane's remaining ligands. So these numbers don't say whether a real film grows. No barrier in a layer has been checked against a measurement. Forty cases on layers were searched again, from another seed and with twice the effort. In r²SCAN+rVV10, 76 bound states moved by 0.06 eV on average (5% of the binding), and three were lower by 0.2 to 0.9 eV. 126 reactions' tops moved by 0.15 eV (13% of their mean distance from the gas's level): 12 were lower by 0.2 to 1.3 eV, and 14 higher by 0.2 to 1.0. So the fastest rate at 250 °C moved over a hundredfold on 17 of 75 faces. Both searches share their potentials and their rules for sites, and can miss the same path. These are calculated steps on ideal slabs, and no forecast of whether or where a film grows, even where the methods agree. A rule that we built on such steps called 22 of 50 published cases of selective deposition rightly (44%), where always saying “no selectivity” gets 25."], "members": [{"member": "amorphous TiO₂ with 4.1 OH per nm²", "note": "O–H* + Ti(NMe₂)₄ → O–Ti(NMe₂)₃* + HNMe₂. Somewhere on its path other bonds changed too, or an inhibitor was pushed up.", "r²SCAN+rVV10": -0.75, "rev-vdW-DF2": -0.38, "optB88-vdW": -0.9, "HSE06-D3(BJ)": -0.66}, {"member": "bare Ru(0001)", "note": "Ti(NMe₂)₄ → C₈H₂₃N₄Ti* + H*, by C–H scission.", "r²SCAN+rVV10": -0.33, "rev-vdW-DF2": -0.1, "optB88-vdW": -0.27}], "agreement": {"margin": 0.1, "all methods": {"on_each_member's_sign": {"agree": 1, "disagree": 0, "too_close_to_tell": 1}, "on_each_pair's_order": {"agree": 1, "disagree": 0}}, "rev-vdW-DF2 against r²SCAN+rVV10": {"on_each_member's_sign": {"agree": 1, "disagree": 0, "too_close_to_tell": 1}, "on_each_pair's_order": {"agree": 1, "disagree": 0}, "mean_difference": 0.3, "mean_absolute_difference_as_percent_of_the_mean_size": 55.6, "mean_absolute_difference_in_changes_between_members_as_percent_of_their_mean_size": 33.3}, "optB88-vdW against r²SCAN+rVV10": {"on_each_member's_sign": {"agree": 2, "disagree": 0}, "on_each_pair's_order": {"agree": 1, "disagree": 0}, "mean_difference": -0.045, "mean_absolute_difference_as_percent_of_the_mean_size": 19.4, "mean_absolute_difference_in_changes_between_members_as_percent_of_their_mean_size": 50.0}}}, {"quantity": "the whole precursor's adsorption energy on the layer with one molecule missing, in eV", "methods_and_checks": ["Plane-wave PAW DFT on slabs in the DFT code. Learned potentials proposed the structures, r²SCAN+rVV10 converged them, and any other method is a single point on those. Energies have no zero-point terms. Each member has the fastest of its searched reactions, by transition-state theory at 250 °C and 10 Pa, so the sort can change along the series. A product can fall back until its by-product leaves, or until a further step uses it up, which is assumed to take a second. An H atom that splits off an arriving molecule on a metal is assumed not to return. The layer is one packing in a small periodic cell, on an ideal slab, and a missing molecule repeats in every cell. A real layer has a range of gaps, and boundaries and dirt, and can spread aside to make room. A co-reactant can also change it, as by hydrolysing a silane's remaining ligands. So these numbers don't say whether a real film grows. No barrier in a layer has been checked against a measurement. Forty cases on layers were searched again, from another seed and with twice the effort. In r²SCAN+rVV10, 76 bound states moved by 0.06 eV on average (5% of the binding), and three were lower by 0.2 to 0.9 eV. 126 reactions' tops moved by 0.15 eV (13% of their mean distance from the gas's level): 12 were lower by 0.2 to 1.3 eV, and 14 higher by 0.2 to 1.0. So the fastest rate at 250 °C moved over a hundredfold on 17 of 75 faces. Both searches share their potentials and their rules for sites, and can miss the same path. These are calculated steps on ideal slabs, and no forecast of whether or where a film grows, even where the methods agree. A rule that we built on such steps called 22 of 50 published cases of selective deposition rightly (44%), where always saying “no selectivity” gets 25."], "members": [{"member": "amorphous TiO₂ with 4.1 OH per nm²", "r²SCAN+rVV10": -1.55, "rev-vdW-DF2": -1.23, "optB88-vdW": -1.72, "HSE06-D3(BJ)": -1.54}, {"member": "bare Ru(0001)", "r²SCAN+rVV10": -2.81, "rev-vdW-DF2": -2.1, "optB88-vdW": -2.14}], "agreement": {"margin": 0.1, "all methods": {"on_each_member's_sign": {"agree": 2, "disagree": 0}, "on_each_pair's_order": {"agree": 1, "disagree": 0}}, "rev-vdW-DF2 against r²SCAN+rVV10": {"on_each_member's_sign": {"agree": 2, "disagree": 0}, "on_each_pair's_order": {"agree": 1, "disagree": 0}, "mean_difference": 0.515, "mean_absolute_difference_as_percent_of_the_mean_size": 23.6, "mean_absolute_difference_in_changes_between_members_as_percent_of_their_mean_size": 31.0}, "optB88-vdW against r²SCAN+rVV10": {"on_each_member's_sign": {"agree": 2, "disagree": 0}, "on_each_pair's_order": {"agree": 1, "disagree": 0}, "mean_difference": 0.25, "mean_absolute_difference_as_percent_of_the_mean_size": 19.3, "mean_absolute_difference_in_changes_between_members_as_percent_of_their_mean_size": 66.7}}}, {"quantity": "the energy of the fastest reaction's top on the layer with one molecule missing, from the reactants, in eV", "methods_and_checks": ["Plane-wave PAW DFT on slabs in the DFT code. Learned potentials proposed the structures, r²SCAN+rVV10 converged them, and any other method is a single point on those. Energies have no zero-point terms. Each member has the fastest of its searched reactions, by transition-state theory at 250 °C and 10 Pa, so the sort can change along the series. A product can fall back until its by-product leaves, or until a further step uses it up, which is assumed to take a second. An H atom that splits off an arriving molecule on a metal is assumed not to return. The layer is one packing in a small periodic cell, on an ideal slab, and a missing molecule repeats in every cell. A real layer has a range of gaps, and boundaries and dirt, and can spread aside to make room. A co-reactant can also change it, as by hydrolysing a silane's remaining ligands. So these numbers don't say whether a real film grows. No barrier in a layer has been checked against a measurement. Forty cases on layers were searched again, from another seed and with twice the effort. In r²SCAN+rVV10, 76 bound states moved by 0.06 eV on average (5% of the binding), and three were lower by 0.2 to 0.9 eV. 126 reactions' tops moved by 0.15 eV (13% of their mean distance from the gas's level): 12 were lower by 0.2 to 1.3 eV, and 14 higher by 0.2 to 1.0. So the fastest rate at 250 °C moved over a hundredfold on 17 of 75 faces. Both searches share their potentials and their rules for sites, and can miss the same path. These are calculated steps on ideal slabs, and no forecast of whether or where a film grows, even where the methods agree. A rule that we built on such steps called 22 of 50 published cases of selective deposition rightly (44%), where always saying “no selectivity” gets 25."], "members": [{"member": "amorphous TiO₂ with 4.1 OH per nm²", "note": "O–H* + Ti(NMe₂)₄ → O–Ti(NMe₂)₃* + HNMe₂. Somewhere on its path other bonds changed too, or an inhibitor was pushed up.", "r²SCAN+rVV10": -0.85, "rev-vdW-DF2": -0.53, "optB88-vdW": -1.02, "HSE06-D3(BJ)": -0.87}, {"member": "bare Ru(0001)", "note": "Ti(NMe₂)₄ → C₈H₂₃N₄Ti* + H*, by C–H scission.", "r²SCAN+rVV10": -2.36, "rev-vdW-DF2": -1.67, "optB88-vdW": -1.62}], "agreement": {"margin": 0.1, "all methods": {"on_each_member's_sign": {"agree": 2, "disagree": 0}, "on_each_pair's_order": {"agree": 1, "disagree": 0}}, "rev-vdW-DF2 against r²SCAN+rVV10": {"on_each_member's_sign": {"agree": 2, "disagree": 0}, "on_each_pair's_order": {"agree": 1, "disagree": 0}, "mean_difference": 0.505, "mean_absolute_difference_as_percent_of_the_mean_size": 31.5, "mean_absolute_difference_in_changes_between_members_as_percent_of_their_mean_size": 24.5}, "optB88-vdW against r²SCAN+rVV10": {"on_each_member's_sign": {"agree": 2, "disagree": 0}, "on_each_pair's_order": {"agree": 1, "disagree": 0}, "mean_difference": 0.285, "mean_absolute_difference_as_percent_of_the_mean_size": 28.3, "mean_absolute_difference_in_changes_between_members_as_percent_of_their_mean_size": 60.3}}}]}